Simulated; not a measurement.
{"formula": "Fr2USe4", "space_group": "I4/mmm", "property": "electric field gradients and quadrupole couplings", "method": {"name": "r²SCAN+rVV10", "program": "dft", "known_error": "In our tests on 74 crystals, 83 quadrupole couplings of various elements lay typically 10% from the measured ones, and within 25% four times in five, though small ones can be far off."}, "notes": ["The gradients are for atoms at rest. Vzz is the tensor's principal value of largest size. A site's number counts its element's sites in the structure's order.", "Spin–orbit coupling is left out, which can move the gradients at and beside U. In our tests it moved some heavy elements' by next to nothing, and Bi's in Bi₂Se₃ by over half.", "We haven't compared a gradient at Fr with measurement, so the known error doesn't cover it.", "The remaining notes are on the crystal's structure and ground state.", "Nearly all the compounds of Fr from which the hull is built are copies of like elements' compounds, so a missing competing phase is likelier than usual.", "The ground state's two gaps alone don't show whether spin–orbit coupling has inverted the bands.", "With spin–orbit coupling a gap in r²SCAN+rVV10 is usually too narrow, unless the bands are inverted, so it needn't be nearer the real one than the gap without."], "caution": "The crystal's structure or ground state is in some doubt; see the notes after the results.", "values": {"sites": {"Fr": {"Vzz_1e21_V_per_m2": 1.12, "asymmetry": 0.0, "Vzz_axis": "along c (towards a neighbouring Se)"}, "U": {"Vzz_1e21_V_per_m2": null}, "Se1": {"Vzz_1e21_V_per_m2": 4.6, "asymmetry": 0.7}, "Se2": {"Vzz_1e21_V_per_m2": -0.79, "asymmetry": 0.0}}}, "structure": {"cell": {"a": 5.432, "c": 18.074}, "sites": [["Fr", "4e", 0, 0, 0.3501], ["U", "2a", 0, 0, 0], ["Se", "4c", 0, 0.5, 0], ["Se", "4e", 0, 0, 0.1436]], "relaxed_in": "r²SCAN+rVV10", "starting_structure": "a guess, made by putting other elements into another crystal's structure, with its cell estimated from like compounds, by learned potentials and a fit to DFT's volumes"}, "ground_state": {"method": "r²SCAN+rVV10", "program": "dft", "energy_above_hull_meV_per_atom": 22, "magnetic_order": "none"}, "notes_on_the_results": {"notes": ["In 10²¹ V/m², Vzz comes out as −21.5 (asymmetry 0.00) at U. That isn't given as a value, since the f shell may be partly filled, and this calculation can't be relied on for which of its orbitals are filled.", "The remaining notes are on the crystal's structure and ground state.", "In r²SCAN+rVV10, a gap as narrow as this crystal's is often half the real one, or less."]}, "run_times": {"this_property": ["r²SCAN+rVV10 single point with electric field gradients (7 atoms, 147 k-points): 23 s on 4 vCPUs (Intel Xeon)."]}}